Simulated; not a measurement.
{"series": "Adsorption of HF on fluorinated crystalline oxides, beyond DFT", "what_changes": "the oxide", "about": "These values are gathered from the members' own records, and the series may have further members that aren't given here. A pair of members is compared in the methods that have both. The methods disagree on it if two put it in opposite orders, each by more than any stated margin, and it's otherwise too close to tell if one is within that margin. Signs are counted likewise. A percentage is null where the mean size is within the margin. Agreement between methods doesn't show that they're right.", "quantities": [{"quantity": "adsorption energy, in eV", "methods_and_checks": ["Plane-wave PAW DFT, with one adsorbate in a periodic slab's cell. A learned potential proposed the poses, r²SCAN+rVV10 relaxed the best, and the other functionals took its lowest structure, which they relaxed again on metals and left as it was elsewhere, so another form may be lower in them. Each value is for the lowest structure found in which the adsorbate stays whole, counted from the clean slab and the free adsorbate, and is negative for binding. A member that reacted in every start, or in effect in its lowest structure, is missing. Reactions weren't searched for and no barrier was calculated, so a member with no remark on a lower product may be only metastable too. Members can also differ in their cell, as each one's coverage shows, and unlike surfaces in their slab's thickness and in how fully they're ended. The methods beyond DFT are single points on r²SCAN+rVV10's structures. The RPA takes the whole slab and PBEsol's orbitals, and rSE adds renormalised single excitations. A CCSD(T)-corrected value is RPA+rSE's on the slab, or failing that r²SCAN+rVV10's, plus CCSD(T)'s difference from it on a capped cluster."], "members": [{"member": "fluorinated α-Al₂O₃(0001), with 15.3 bridging F per nm²", "note": "0.7 per nm²; hydrogen-bonded; in r²SCAN+rVV10 its class is unchecked against measurements; in RPA+rSE its class is unchecked against measurements", "RPA+rSE": -0.13, "RPA": -0.08, "r²SCAN+rVV10": -0.16, "rev-vdW-DF2": -0.12, "RPBE-D3": -0.14, "HSE06-D3": -0.14, "ωB97M-V": -0.13}, {"member": "α-cristobalite SiO₂(101) with 4.9 F per nm²", "note": "0.6 per nm²; hydrogen-bonded; in r²SCAN+rVV10 its class is unchecked against measurements; in CCSD(T) its class is unchecked against measurements", "CCSD(T)-corrected": -0.18, "RPA+rSE": -0.23, "RPA": -0.13, "r²SCAN+rVV10": -0.27, "rev-vdW-DF2": -0.19, "RPBE-D3": -0.16, "HSE06-D3": -0.17, "ωB97M-V": -0.22}, {"member": "fluorinated anatase TiO₂(101), with 5.2 terminal F and 5.2 bridging F per nm²", "note": "0.9 per nm²; hydrogen-bonded; in r²SCAN+rVV10 its class is unchecked against measurements; in RPA+rSE its class is unchecked against measurements", "RPA+rSE": -0.25, "RPA": -0.16, "r²SCAN+rVV10": -0.26, "rev-vdW-DF2": -0.19, "RPBE-D3": -0.18, "HSE06-D3": -0.2, "ωB97M-V": -0.22}, {"member": "fluorinated wurtzite ZnO(10-10), with 11.9 F per nm²", "note": "0.7 per nm²; hydrogen-bonded; counted from a metastable form of the clean slab; the search also met a lower product of a reaction, at -1.30 eV in r²SCAN+rVV10; in r²SCAN+rVV10 its class is unchecked against measurements; in RPA+rSE its class is unchecked against measurements", "RPA+rSE": -0.52, "RPA": -0.37, "r²SCAN+rVV10": -0.61, "rev-vdW-DF2": -0.41, "RPBE-D3": -0.33, "HSE06-D3": -0.43, "ωB97M-V": -0.53}, {"member": "fluorinated β-Ga₂O₃(010), with 2.9 terminal F and 8.7 bridging F per nm²", "note": "0.7 per nm²; F bonded to the surface's Ga at 1.95 Å, hydrogen-bonded; counted from a metastable form of the clean slab; in r²SCAN+rVV10 its class is unchecked against measurements; in RPA+rSE its class is unchecked against measurements", "RPA+rSE": -1.22, "RPA": -1.11, "r²SCAN+rVV10": -1.37, "rev-vdW-DF2": -1.13, "RPBE-D3": -0.88, "HSE06-D3": -1.18, "ωB97M-V": -1.22}, {"member": "fluorinated bixbyite Y₂O₃(111), with 3.1 bridging F per nm²", "note": "0.5 per nm²; F bonded to the surface's Y at 2.35 Å, hydrogen-bonded; the search also met a lower product of a reaction, at -2.40 eV in r²SCAN+rVV10; in r²SCAN+rVV10 its class is unchecked against measurements; in RPA+rSE its class is unchecked against measurements", "RPA+rSE": -1.01, "RPA": -0.96, "r²SCAN+rVV10": -1.13, "rev-vdW-DF2": -1.02, "RPBE-D3": -0.93, "HSE06-D3": -1.12, "ωB97M-V": -1.03}, {"member": "fluorinated monoclinic ZrO₂(-111), with 18.0 F per nm²", "note": "0.8 per nm²; F bonded to the surface's Zr at 2.28 Å, hydrogen-bonded; counted from a metastable form of the clean slab; in r²SCAN+rVV10 its class is unchecked against measurements; in RPA+rSE its class is unchecked against measurements", "RPA+rSE": -0.72, "RPA": -0.57, "r²SCAN+rVV10": -0.78, "rev-vdW-DF2": -0.6, "RPBE-D3": -0.3, "HSE06-D3": -0.65, "ωB97M-V": -0.72}, {"member": "fluorinated bixbyite In₂O₃(111), with 3.4 bridging F per nm²", "note": "0.6 per nm²; F bonded to the surface's In at 2.11 Å, hydrogen-bonded, with 1 F–H bond much stretched, with 1 In–F bond of the slab opened; the search also met a lower product of a reaction, at -1.22 eV in r²SCAN+rVV10; in r²SCAN+rVV10 its class is unchecked against measurements; its own record has a doubt; in RPA+rSE its class is unchecked against measurements", "RPA+rSE": -0.97, "RPA": -0.95, "r²SCAN+rVV10": -1.16, "rev-vdW-DF2": -0.93, "RPBE-D3": -0.73, "HSE06-D3": -1.09, "ωB97M-V": -1.04}, {"member": "fluorinated rutile SnO₂(110), with 4.7 terminal F and 4.7 bridging F per nm²", "note": "0.8 per nm²; hydrogen-bonded; in r²SCAN+rVV10 its class is unchecked against measurements; in RPA+rSE its class is unchecked against measurements", "RPA+rSE": -0.43, "RPA": -0.31, "r²SCAN+rVV10": -0.48, "rev-vdW-DF2": -0.34, "RPBE-D3": -0.25, "HSE06-D3": -0.37, "ωB97M-V": -0.43}, {"member": "fluorinated monoclinic HfO₂(-111), with 18.3 F per nm²", "note": "0.8 per nm²; F bonded to the surface's Hf at 2.25 Å, hydrogen-bonded, with 1 Hf–F bond of the slab opened; counted from a metastable form of the clean slab; in r²SCAN+rVV10 its class is unchecked against measurements; in RPA+rSE its class is unchecked against measurements", "RPA+rSE": -0.74, "RPA": -0.64, "r²SCAN+rVV10": -0.82, "rev-vdW-DF2": -0.62, "RPBE-D3": -0.36, "HSE06-D3": -0.71, "ωB97M-V": -0.73}], "agreement": {"margin": 0.05, "all methods": {"on_each_member's_sign": {"agree": 10, "disagree": 0}, "on_each_pair's_order": {"agree": 36, "disagree": 0, "too_close_to_tell": 9}}, "RPA against RPA+rSE": {"on_each_member's_sign": {"agree": 10, "disagree": 0}, "on_each_pair's_order": {"agree": 41, "disagree": 0, "too_close_to_tell": 4}, "mean_difference": 0.094, "mean_absolute_difference_as_percent_of_the_mean_size": 15.1, "mean_absolute_difference_in_changes_between_members_as_percent_of_their_mean_size": 11.4}, "r²SCAN+rVV10 against RPA+rSE": {"on_each_member's_sign": {"agree": 10, "disagree": 0}, "on_each_pair's_order": {"agree": 42, "disagree": 0, "too_close_to_tell": 3}, "mean_difference": -0.082, "mean_absolute_difference_as_percent_of_the_mean_size": 13.2, "mean_absolute_difference_in_changes_between_members_as_percent_of_their_mean_size": 15.0}, "rev-vdW-DF2 against RPA+rSE": {"on_each_member's_sign": {"agree": 10, "disagree": 0}, "on_each_pair's_order": {"agree": 42, "disagree": 0, "too_close_to_tell": 3}, "mean_difference": 0.067, "mean_absolute_difference_as_percent_of_the_mean_size": 11.1, "mean_absolute_difference_in_changes_between_members_as_percent_of_their_mean_size": 12.4}, "RPBE-D3 against RPA+rSE": {"on_each_member's_sign": {"agree": 10, "disagree": 0}, "on_each_pair's_order": {"agree": 36, "disagree": 0, "too_close_to_tell": 9}, "mean_difference": 0.196, "mean_absolute_difference_as_percent_of_the_mean_size": 31.8, "mean_absolute_difference_in_changes_between_members_as_percent_of_their_mean_size": 39.4}, "HSE06-D3 against RPA+rSE": {"on_each_member's_sign": {"agree": 10, "disagree": 0}, "on_each_pair's_order": {"agree": 41, "disagree": 0, "too_close_to_tell": 4}, "mean_difference": 0.016, "mean_absolute_difference_as_percent_of_the_mean_size": 10.3, "mean_absolute_difference_in_changes_between_members_as_percent_of_their_mean_size": 18.0}, "ωB97M-V against RPA+rSE": {"on_each_member's_sign": {"agree": 10, "disagree": 0}, "on_each_pair's_order": {"agree": 42, "disagree": 0, "too_close_to_tell": 3}, "mean_difference": -0.005, "mean_absolute_difference_as_percent_of_the_mean_size": 2.4, "mean_absolute_difference_in_changes_between_members_as_percent_of_their_mean_size": 6.1}}}]}